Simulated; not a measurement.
{"series": "Selective deposition: Hf(NMe₂)₄ [tetrakis(dimethylamido)hafnium] on a layer of iPrOH [isopropanol] on each surface", "what_changes": "the surface", "about": "These values are gathered from the members' own records, and the series may have further members that aren't given here. A pair of members is compared in the methods that have both. The methods disagree on it if two put it in opposite orders, each by more than any stated margin, and it's otherwise too close to tell if one is within that margin. Signs are counted likewise. A percentage is null where the mean size is within the margin. Agreement between methods doesn't show that they're right.", "quantities": [{"quantity": "the whole precursor's adsorption energy on the full layer, in eV", "methods_and_checks": ["Plane-wave PAW DFT on slabs in the DFT code. Learned potentials proposed the structures, r²SCAN+rVV10 converged them, and any other method is a single point on those. Energies have no zero-point terms. Each member has the fastest of its searched reactions, by transition-state theory at 250 °C and 10 Pa, so the sort can change along the series. A product can fall back until its by-product leaves, or until a further step uses it up, which is assumed to take a second. An H atom that splits off an arriving molecule on a metal is assumed not to return. The layer is one packing in a small periodic cell, on an ideal slab, and a missing molecule repeats in every cell. A real layer has a range of gaps, and boundaries and dirt, and can spread aside to make room. A co-reactant can also change it, as by hydrolysing a silane's remaining ligands. So these numbers don't say whether a real film grows. No barrier in a layer has been checked against a measurement. Forty cases on layers were searched again, from another seed and with twice the effort. In r²SCAN+rVV10, 76 bound states moved by 0.06 eV on average (5% of the binding), and three were lower by 0.2 to 0.9 eV. 126 reactions' tops moved by 0.15 eV (13% of their mean distance from the gas's level): 12 were lower by 0.2 to 1.3 eV, and 14 higher by 0.2 to 1.0. So the fastest rate at 250 °C moved over a hundredfold on 17 of 75 faces. Both searches share their potentials and their rules for sites, and can miss the same path. These are calculated steps on ideal slabs, and no forecast of whether or where a film grows, even where the methods agree. A rule that we built on such steps called 22 of 50 published cases of selective deposition rightly (44%), where always saying “no selectivity” gets 25."], "members": [{"member": "amorphous HfO₂ with 6.7 OH per nm²", "r²SCAN+rVV10": -0.74, "rev-vdW-DF2": -0.63, "optB88-vdW": -1.0, "HSE06-D3(BJ)": -0.77, "ωB97M-V": -0.85}, {"member": "bare Cu(111)", "r²SCAN+rVV10": -0.65, "rev-vdW-DF2": -0.47, "optB88-vdW": -0.83}, {"member": "bare Ru(0001)", "r²SCAN+rVV10": -0.64, "rev-vdW-DF2": -0.5, "optB88-vdW": -0.78}, {"member": "bare W(110)", "r²SCAN+rVV10": -0.74, "rev-vdW-DF2": -0.6, "optB88-vdW": -0.89}], "agreement": {"margin": 0.1, "all methods": {"on_each_member's_sign": {"agree": 4, "disagree": 0}, "on_each_pair's_order": {"agree": 0, "disagree": 0, "too_close_to_tell": 6}}, "rev-vdW-DF2 against r²SCAN+rVV10": {"on_each_member's_sign": {"agree": 4, "disagree": 0}, "on_each_pair's_order": {"agree": 0, "disagree": 0, "too_close_to_tell": 6}, "mean_difference": 0.143, "mean_absolute_difference_as_percent_of_the_mean_size": 20.6, "mean_absolute_difference_in_changes_between_members_as_percent_of_their_mean_size": null}, "optB88-vdW against r²SCAN+rVV10": {"on_each_member's_sign": {"agree": 4, "disagree": 0}, "on_each_pair's_order": {"agree": 0, "disagree": 0, "too_close_to_tell": 6}, "mean_difference": -0.182, "mean_absolute_difference_as_percent_of_the_mean_size": 26.4, "mean_absolute_difference_in_changes_between_members_as_percent_of_their_mean_size": null}}}, {"quantity": "the energy of the fastest reaction's top on the full layer, from the reactants, in eV", "methods_and_checks": ["Plane-wave PAW DFT on slabs in the DFT code. Learned potentials proposed the structures, r²SCAN+rVV10 converged them, and any other method is a single point on those. Energies have no zero-point terms. Each member has the fastest of its searched reactions, by transition-state theory at 250 °C and 10 Pa, so the sort can change along the series. A product can fall back until its by-product leaves, or until a further step uses it up, which is assumed to take a second. An H atom that splits off an arriving molecule on a metal is assumed not to return. The layer is one packing in a small periodic cell, on an ideal slab, and a missing molecule repeats in every cell. A real layer has a range of gaps, and boundaries and dirt, and can spread aside to make room. A co-reactant can also change it, as by hydrolysing a silane's remaining ligands. So these numbers don't say whether a real film grows. No barrier in a layer has been checked against a measurement. Forty cases on layers were searched again, from another seed and with twice the effort. In r²SCAN+rVV10, 76 bound states moved by 0.06 eV on average (5% of the binding), and three were lower by 0.2 to 0.9 eV. 126 reactions' tops moved by 0.15 eV (13% of their mean distance from the gas's level): 12 were lower by 0.2 to 1.3 eV, and 14 higher by 0.2 to 1.0. So the fastest rate at 250 °C moved over a hundredfold on 17 of 75 faces. Both searches share their potentials and their rules for sites, and can miss the same path. These are calculated steps on ideal slabs, and no forecast of whether or where a film grows, even where the methods agree. A rule that we built on such steps called 22 of 50 published cases of selective deposition rightly (44%), where always saying “no selectivity” gets 25."], "members": [{"member": "amorphous HfO₂ with 6.7 OH per nm²", "note": "Hf(NMe₂)₄ → HfC₈H₂₄N₄(H)*, with what it took from the face in brackets. Its product has a HfC₈H₂₅N₄ with no bond to the face or the layer. Whether that would stay wasn't calculated. Somewhere on its path other bonds changed too, or an inhibitor was pushed up.", "r²SCAN+rVV10": 1.31, "rev-vdW-DF2": 1.56, "optB88-vdW": 1.16, "HSE06-D3(BJ)": 1.47, "ωB97M-V": 1.22}, {"member": "bare Cu(111)", "note": "[C₃H₇O]* + Hf(NMe₂)₄ → NMe₂* + [C₃H₇O]Hf(NMe₂)₃, where the inhibitor's group is in square brackets. Its top is a constrained structure, and no saddle.", "r²SCAN+rVV10": 0.14, "rev-vdW-DF2": 0.31, "optB88-vdW": -0.08}, {"member": "bare Ru(0001)", "note": "Hf(NMe₂)₄ → C₈H₂₃HfN₄* + H*, by C–H scission. Somewhere on its path inhibitors have moved across the face, with no barrier calculated for that.", "r²SCAN+rVV10": 0.49, "rev-vdW-DF2": 0.79, "optB88-vdW": 0.52}, {"member": "bare W(110)", "note": "Hf(NMe₂)₄ → C₈H₂₃HfN₄* + H*, by C–H scission, where the product has changes beyond this equation (1 more C–H bond parted). Somewhere on its path other bonds changed too, or an inhibitor was pushed up.", "r²SCAN+rVV10": 0.68, "rev-vdW-DF2": 0.99, "optB88-vdW": 0.76}], "agreement": {"margin": 0.1, "all methods": {"on_each_member's_sign": {"agree": 3, "disagree": 0, "too_close_to_tell": 1}, "on_each_pair's_order": {"agree": 6, "disagree": 0}}, "rev-vdW-DF2 against r²SCAN+rVV10": {"on_each_member's_sign": {"agree": 4, "disagree": 0}, "on_each_pair's_order": {"agree": 6, "disagree": 0}, "mean_difference": 0.258, "mean_absolute_difference_as_percent_of_the_mean_size": 39.3, "mean_absolute_difference_in_changes_between_members_as_percent_of_their_mean_size": 12.7}, "optB88-vdW against r²SCAN+rVV10": {"on_each_member's_sign": {"agree": 3, "disagree": 0, "too_close_to_tell": 1}, "on_each_pair's_order": {"agree": 6, "disagree": 0}, "mean_difference": -0.065, "mean_absolute_difference_as_percent_of_the_mean_size": 18.3, "mean_absolute_difference_in_changes_between_members_as_percent_of_their_mean_size": 29.2}}}, {"quantity": "the whole precursor's adsorption energy on the layer with one molecule missing, in eV", "methods_and_checks": ["Plane-wave PAW DFT on slabs in the DFT code. Learned potentials proposed the structures, r²SCAN+rVV10 converged them, and any other method is a single point on those. Energies have no zero-point terms. Each member has the fastest of its searched reactions, by transition-state theory at 250 °C and 10 Pa, so the sort can change along the series. A product can fall back until its by-product leaves, or until a further step uses it up, which is assumed to take a second. An H atom that splits off an arriving molecule on a metal is assumed not to return. The layer is one packing in a small periodic cell, on an ideal slab, and a missing molecule repeats in every cell. A real layer has a range of gaps, and boundaries and dirt, and can spread aside to make room. A co-reactant can also change it, as by hydrolysing a silane's remaining ligands. So these numbers don't say whether a real film grows. No barrier in a layer has been checked against a measurement. Forty cases on layers were searched again, from another seed and with twice the effort. In r²SCAN+rVV10, 76 bound states moved by 0.06 eV on average (5% of the binding), and three were lower by 0.2 to 0.9 eV. 126 reactions' tops moved by 0.15 eV (13% of their mean distance from the gas's level): 12 were lower by 0.2 to 1.3 eV, and 14 higher by 0.2 to 1.0. So the fastest rate at 250 °C moved over a hundredfold on 17 of 75 faces. Both searches share their potentials and their rules for sites, and can miss the same path. These are calculated steps on ideal slabs, and no forecast of whether or where a film grows, even where the methods agree. A rule that we built on such steps called 22 of 50 published cases of selective deposition rightly (44%), where always saying “no selectivity” gets 25."], "members": [{"member": "amorphous HfO₂ with 6.7 OH per nm²", "r²SCAN+rVV10": -0.73, "rev-vdW-DF2": -0.62, "optB88-vdW": -0.94, "HSE06-D3(BJ)": -0.75, "ωB97M-V": -0.81}, {"member": "bare Cu(111)", "r²SCAN+rVV10": -0.99, "rev-vdW-DF2": -0.77, "optB88-vdW": -1.13}, {"member": "bare Ru(0001)", "note": "It binds more strongly beyond a barrier to its entry.", "r²SCAN+rVV10": -1.18, "rev-vdW-DF2": -0.31, "optB88-vdW": -0.46}, {"member": "bare W(110)", "r²SCAN+rVV10": -0.72, "rev-vdW-DF2": -0.6, "optB88-vdW": -0.87}], "agreement": {"margin": 0.1, "all methods": {"on_each_member's_sign": {"agree": 4, "disagree": 0}, "on_each_pair's_order": {"agree": 2, "disagree": 3, "too_close_to_tell": 1}}, "rev-vdW-DF2 against r²SCAN+rVV10": {"on_each_member's_sign": {"agree": 4, "disagree": 0}, "on_each_pair's_order": {"agree": 2, "disagree": 3, "too_close_to_tell": 1}, "mean_difference": 0.33, "mean_absolute_difference_as_percent_of_the_mean_size": 36.5, "mean_absolute_difference_in_changes_between_members_as_percent_of_their_mean_size": 145.1}, "optB88-vdW against r²SCAN+rVV10": {"on_each_member's_sign": {"agree": 4, "disagree": 0}, "on_each_pair's_order": {"agree": 2, "disagree": 3, "too_close_to_tell": 1}, "mean_difference": 0.055, "mean_absolute_difference_as_percent_of_the_mean_size": 33.7, "mean_absolute_difference_in_changes_between_members_as_percent_of_their_mean_size": 170.7}}}, {"quantity": "the energy of the fastest reaction's top on the layer with one molecule missing, from the reactants, in eV", "methods_and_checks": ["Plane-wave PAW DFT on slabs in the DFT code. Learned potentials proposed the structures, r²SCAN+rVV10 converged them, and any other method is a single point on those. Energies have no zero-point terms. Each member has the fastest of its searched reactions, by transition-state theory at 250 °C and 10 Pa, so the sort can change along the series. A product can fall back until its by-product leaves, or until a further step uses it up, which is assumed to take a second. An H atom that splits off an arriving molecule on a metal is assumed not to return. The layer is one packing in a small periodic cell, on an ideal slab, and a missing molecule repeats in every cell. A real layer has a range of gaps, and boundaries and dirt, and can spread aside to make room. A co-reactant can also change it, as by hydrolysing a silane's remaining ligands. So these numbers don't say whether a real film grows. No barrier in a layer has been checked against a measurement. Forty cases on layers were searched again, from another seed and with twice the effort. In r²SCAN+rVV10, 76 bound states moved by 0.06 eV on average (5% of the binding), and three were lower by 0.2 to 0.9 eV. 126 reactions' tops moved by 0.15 eV (13% of their mean distance from the gas's level): 12 were lower by 0.2 to 1.3 eV, and 14 higher by 0.2 to 1.0. So the fastest rate at 250 °C moved over a hundredfold on 17 of 75 faces. Both searches share their potentials and their rules for sites, and can miss the same path. These are calculated steps on ideal slabs, and no forecast of whether or where a film grows, even where the methods agree. A rule that we built on such steps called 22 of 50 published cases of selective deposition rightly (44%), where always saying “no selectivity” gets 25."], "members": [{"member": "amorphous HfO₂ with 6.7 OH per nm²", "note": "Hf(NMe₂)₄ → HfC₈H₂₄N₄(H)*, with what it took from the face in brackets.", "rev-vdW-DF2": 0.49, "optB88-vdW": 0.07, "HSE06-D3(BJ)": 0.35, "ωB97M-V": 0.23}, {"member": "bare Cu(111)", "note": "[C₃H₇O]* + Hf(NMe₂)₄ → NMe₂* + [C₃H₇O]Hf(NMe₂)₃, where the inhibitor's group is in square brackets. Its top is a constrained structure, and no saddle.", "r²SCAN+rVV10": -0.12, "rev-vdW-DF2": 0.06, "optB88-vdW": -0.32}, {"member": "bare Ru(0001)", "note": "Hf(NMe₂)₄ → C₈H₂₃HfN₄* + H*, by C–H scission. Somewhere on its path inhibitors have moved across the face, with no barrier calculated for that.", "r²SCAN+rVV10": -0.98, "rev-vdW-DF2": -0.05, "optB88-vdW": -0.06}, {"member": "bare W(110)", "note": "Hf(NMe₂)₄ → C₈H₂₃HfN₄* + H*, by C–H scission. Its top is a constrained structure, and no saddle.", "r²SCAN+rVV10": 0.21, "rev-vdW-DF2": 0.44, "optB88-vdW": 0.19}]}]}